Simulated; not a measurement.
{"material": "Pbca HfO₂(011) on R-3c CaCO₃(10-11)", "family": "junctions of semiconductors and insulators", "design": {"substrate": "CaCO3", "film": "HfO2 Pbca", "fit": 1}, "method": "One abrupt interface between two stoichiometric slabs in vacuum, at 0 K, with the film strained to the substrate. Indices are on the axes of each space group's standard setting. Each crystal was relaxed beforehand in r²SCAN+rVV10 in VASP. The learned potential PET-MAD ranked its faces and endings, and with D3 chose the arrangement, and but for magnetic metals and some other magnets set the film's thinning and inner displacements and each slab's far face, which DFT holds as they are. r²SCAN+rVV10 in our DFT code (PAW, 480 eV, dipole correction) relaxed up to 6 Å on each side of the interface, and the same atoms of each slab alone, for up to three pairs of endings. The values are those of the pair with the highest work of separation less the cost of its two cuts, which is the potential's less what the bare slabs gain in DFT. Band edges are those of the unstrained bulk crystals in HSE06, plus any spin–orbit shift from r²SCAN in VASP, lined up by the atoms' potentials in each slab's middle, and followed to the interface along any field there.", "check_against_measurements": {"summary": "The valence offsets were compared with published measurements on 103 pairs, whatever face was measured, and the conduction offsets on 40, many of them derived from measured gaps. They were 0.91 and 0.93 eV off (root mean square). Half of the valence offsets were within 0.38 eV, but 19 missed by over 1 eV, and the worst by 3.9 eV. Sorted afterwards, those with a face that is said to be made neutral by a partly filled plane, or with a warning of a field, did no better than predicting no change, and those with a gap of over 6 eV were about 1.2 eV off. The work and the dipole are unchecked. About a fifth of the library was added after this comparison: most of its magnets, ordered alloys and semimetals, every crystal of over 24 atoms, and those with Pr, Nd or a noble gas.", "properties": {"valence offset": {"bar": "missed, with a mean error in a change of 0.92 eV, against a bar of 0.35 and 1.76 for predicting no change", "least_change_taken_as_resolved": "0.95 eV"}, "conduction offset": {"bar": "missed, with a mean error in a change of 0.70 eV, against a bar of 0.35 and 1.42 for predicting no change", "least_change_taken_as_resolved": "0.95 eV"}}}, "known_limit": "Our DFT code often warns that a k-mesh, which is shifted off Γ, lacks the crystal's symmetry. For 107 bulk crystals with that warning, the HSE06 gaps were within 0.1 eV of VASP's. Its effect on the slabs is untested.", "warnings": ["Nothing tests how far the two crystals would react in time, or whether this interface could be grown. Other faces, endings or oxygen contents can give very different values."], "caution": "Some of these results are doubtful; see the notes after them.", "substrate": {"formula": "CaCO3", "space_group": "R-3c", "lattice_lengths_A": [5.006, 5.006, 16.782], "face": "(10-11)", "cells_in_the_ending": 2, "outer_planes_before_relaxing": "CaO₂, C₂O₂ at 1.1 Å, Ca₂O₄ at 2.1 Å", "on_the_relaxed_bare_face": "each element's outermost atom lies at a depth of 0.0 Å for O, 0.3 Å for Ca and 0.9 Å for C", "hse06_gap_eV": 7.13, "r2scan_rvv10_gap_without_spin_orbit_coupling_eV": 5.76, "spin_orbit_coupling_included": false, "bare_ionisation_energy_eV": 7.21, "bare_electron_affinity_eV": 0.08}, "film": {"formula": "HfO2", "space_group": "Pbca", "lattice_lengths_A": [5.037, 9.968, 5.214], "face": "(011)", "cells_in_the_ending": 1, "outer_planes_before_relaxing": "HfO, HfO₂ at 0.4 Å, O₃ at 0.8 Å, HfO at 1.2 Å", "on_the_relaxed_bare_face": "each element's outermost atom lies at a depth of 0.0 Å for O and 0.7 Å for Hf", "note": "The lattice lengths are the unstrained crystal's, and the bare levels the strained film's.", "hse06_gap_eV": 6.01, "r2scan_rvv10_gap_without_spin_orbit_coupling_eV": 4.88, "spin_orbit_coupling_included": true, "bare_ionisation_energy_eV": 7.67, "bare_electron_affinity_eV": 1.66}, "fit": "1 cell of HfO₂(011) on 2 of CaCO₃(10-11), with [100] along [1-210], in 57.9 Å² and 186 atoms; the film is strained by +2.7% and −0.6% in the plane and −0.7% along its normal", "values": {"valence_offset_eV": -0.05, "conduction_offset_eV": -1.17, "work_of_separation_J_per_m2": 1.57, "shortest_distance_across_A": 2.22, "interface_dipole_eV": 0.41, "alignment": "between types I and II, as the two valence edges are nearly level"}, "standard_errors": {}, "definitions": {"valence_offset_eV": "The film's valence edge less the substrate's.", "conduction_offset_eV": "The film's conduction edge less the substrate's.", "work_of_separation_J_per_m2": "The energy to part the interface into two relaxed slabs, with the film still strained.", "shortest_distance_across_A": "The shortest distance between an atom of the substrate and one of the film.", "interface_dipole_eV": "How far joining raises the film's levels against the substrate's, from where a common vacuum level puts them."}, "search": ["the learned potential PET-MAD, with D3's dispersion, relaxed 32 placings, and has a work of separation of 1.60 J/m² for this one", "CaCO₃(10-11) is made neutral by a partly filled outer plane, and ends, before relaxing and in 2 cells of its face, in CaO₂, C₂O₂ at 1.1 Å, Ca₂O₄ at 2.1 Å", "HfO₂ ends, before relaxing and in one cell of its face, in HfO, HfO₂ at 0.4 Å, O₃ at 0.8 Å, HfO at 1.2 Å"], "other_endings": [], "bonding": "shortest distance across 2.22 Å (O–Ca, the film's atom first); contacts within 1.17 times their covalent radii and 0.7 Å of both atoms' shortest: O–Ca 6.9 per nm² at 2.22–2.77 Å, Hf–O 6.9 per nm² at 2.25–2.37 Å, Hf–C 3.5 per nm² at 2.66–2.72 Å", "structure": {"cell_A": [[5.006, 0.0, 0.0], [0.0, 11.555, 0.0], [0.0, 0.0, 51.2]], "symbols": "O O Ca C O C O O O Ca Ca O O C O C O O O Ca Ca O O C O C O O O Ca Ca O O C O C O O O Ca Ca O O C O C O O O Ca Ca O O C O C O O O Ca Ca O O C O C O O O Ca Ca O O C O C O O O Ca Ca O O C O C O Ca O O Hf O Hf O O O O O O Hf O Hf Hf O Hf O O O O O O Hf O Hf Hf O Hf O O O O O O Hf O Hf Hf O Hf O O O O O O Hf O Hf Hf O Hf O O O O O O Hf O Hf Hf O Hf O O O O O O Hf O Hf Hf O Hf O O O O O O Hf O Hf Hf O Hf O O O O O O Hf O Hf", "substrate_atoms": 90, "positions_from_the_learned_potential_A": [[2.78, 4.42, 6.89], [0.81, 1.59, 7.2], [0.01, 3.71, 7.19], [2.39, 5.28, 7.76], [1.15, 5.64, 7.77], [5.0, 0.75, 7.78], [3.83, 0.6, 7.37], [4.02, 3.01, 9.12], [1.85, 8.54, 8.9], [4.97, 7.3, 8.93], [2.39, 1.37, 8.89], [3.21, 5.73, 8.66], [0.44, 0.13, 8.84], [4.9, 3.31, 10.0], [1.14, 3.31, 9.69], [2.48, 8.92, 9.92], [3.78, 8.97, 9.92], [0.69, 6.37, 10.92], [3.18, 0.58, 10.93], [2.49, 4.88, 10.91], [0.0, 10.66, 10.9], [4.51, 3.66, 11.17], [1.87, 9.27, 11.01], [0.02, 6.6, 12.0], [3.74, 6.59, 11.97], [2.52, 0.84, 12.0], [1.24, 0.86, 11.96], [1.86, 3.96, 13.02], [4.36, 9.74, 13.02], [2.5, 8.3, 13.06], [5.01, 2.52, 13.06], [0.65, 6.87, 13.09], [3.15, 1.09, 13.09], [2.5, 4.24, 14.11], [3.79, 4.24, 14.11], [5.01, 10.02, 14.11], [1.29, 10.02, 14.11], [3.15, 7.39, 15.12], [0.65, 1.61, 15.12], [5.01, 5.96, 15.16], [2.5, 0.18, 15.16], [1.86, 4.52, 15.19], [4.36, 10.3, 15.19], [2.5, 7.67, 16.21], [1.21, 7.67, 16.21], [5.01, 1.89, 16.21], [3.72, 1.89, 16.21], [4.36, 5.04, 17.22], [1.86, 10.82, 17.22], [5.01, 9.39, 17.26], [2.5, 3.61, 17.26], [3.15, 7.95, 17.29], [0.65, 2.17, 17.29], [5.01, 5.32, 18.3], [1.29, 5.32, 18.3], [2.5, 11.1, 18.3], [3.79, 11.1, 18.3], [0.65, 8.48, 19.32], [3.15, 2.7, 19.32], [2.5, 7.04, 19.35], [5.01, 1.26, 19.35], [4.36, 5.6, 19.39], [1.86, 11.38, 19.39], [0.03, 8.64, 20.45], [3.75, 8.65, 20.46], [2.5, 2.91, 20.42], [1.21, 2.96, 20.38], [1.98, 5.92, 21.37], [4.5, 0.13, 21.37], [2.51, 10.4, 21.4], [4.92, 4.64, 21.35], [0.7, 8.77, 21.53], [3.14, 3.07, 21.52], [2.45, 6.18, 22.52], [3.72, 6.22, 22.73], [0.07, 0.49, 22.48], [1.37, 0.5, 22.52], [3.11, 9.3, 23.36], [0.61, 3.52, 23.15], [4.99, 7.96, 23.73], [2.58, 2.07, 23.67], [1.63, 6.36, 23.51], [4.41, 0.82, 23.5], [2.58, 9.05, 24.47], [1.45, 9.54, 24.86], [0.23, 3.51, 24.34], [4.03, 3.74, 24.76], [2.13, 5.64, 25.66], [3.17, 8.25, 25.32], [1.11, 3.24, 25.27], [0.24, 9.26, 43.52], [1.47, 10.58, 44.31], [2.38, 3.43, 43.62], [3.36, 5.05, 44.17], [3.54, 1.71, 43.55], [1.1, 1.75, 43.42], [3.67, 7.85, 43.26], [1.12, 7.42, 43.41], [0.62, 4.15, 43.0], [4.68, 6.0, 42.97], [4.0, 10.55, 42.63], [2.28, 0.17, 42.87], [4.82, 2.25, 41.95], [3.08, 3.53, 41.8], [2.34, 7.81, 41.67], [1.34, 9.67, 41.84], [1.03, 6.17, 41.21], [3.54, 6.11, 41.2], [1.04, 0.64, 41.13], [3.54, 0.81, 40.94], [4.06, 8.61, 40.67], [4.71, 10.59, 40.63], [0.46, 3.43, 40.35], [2.2, 4.62, 40.29], [4.8, 6.92, 39.6], [1.6, 8.02, 39.61], [2.22, 0.97, 39.28], [2.86, 2.91, 39.19], [3.47, 10.73, 38.97], [0.98, 10.7, 38.87], [3.48, 5.34, 38.77], [0.97, 5.31, 38.67], [0.34, 1.57, 38.43], [4.72, 3.54, 38.37], [4.12, 8.06, 38.06], [2.26, 9.16, 38.04], [4.72, 11.42, 37.3], [2.86, 0.96, 37.28], [2.26, 5.49, 36.98], [1.64, 7.45, 36.92], [1.0, 3.71, 36.68], [3.49, 3.68, 36.57], [0.99, 9.88, 36.48], [3.51, 9.85, 36.37], [4.14, 6.11, 36.13], [4.77, 8.07, 36.07], [0.36, 1.04, 35.77], [2.21, 2.14, 35.75], [4.76, 4.4, 35.01], [1.61, 5.5, 34.99], [2.22, 10.02, 34.68], [2.84, 0.43, 34.62], [3.47, 8.25, 34.38], [0.98, 8.22, 34.28], [3.48, 2.86, 34.19], [0.97, 2.83, 34.08], [0.34, 10.64, 33.84], [4.72, 1.05, 33.78], [4.12, 5.58, 33.47], [2.26, 6.68, 33.45], [4.72, 8.93, 32.71], [2.86, 10.04, 32.69], [2.26, 3.0, 32.39], [1.64, 4.97, 32.33], [1.0, 1.23, 32.09], [3.49, 1.2, 31.98], [0.99, 7.39, 31.89], [3.52, 7.35, 31.78], [4.1, 3.64, 31.54], [4.77, 5.58, 31.48], [0.39, 10.03, 31.13], [2.19, 11.19, 31.16], [4.76, 1.93, 30.42], [1.51, 3.1, 30.43], [2.27, 7.54, 30.09], [2.92, 9.48, 30.08], [3.47, 5.76, 29.8], [0.96, 5.88, 29.69], [3.45, 0.41, 29.56], [0.95, 0.36, 29.57], [0.6, 8.37, 28.8], [4.67, 10.25, 29.08], [3.9, 3.01, 28.9], [2.2, 4.23, 28.87], [4.75, 6.43, 28.02], [2.96, 7.53, 28.06], [2.29, 0.56, 27.82], [1.32, 2.39, 27.86], [0.86, 10.68, 27.38], [3.31, 10.25, 27.52], [0.92, 4.85, 27.41], [3.49, 4.88, 27.23], [3.53, 1.51, 26.55], [4.65, 3.11, 26.97], [0.62, 7.27, 26.35], [1.81, 8.9, 27.01]], "relaxed_positions_A": [[2.78, 4.42, 6.89], [0.81, 1.59, 7.2], [0.01, 3.71, 7.19], [2.39, 5.28, 7.76], [1.15, 5.64, 7.77], [5.0, 0.75, 7.78], [3.83, 0.6, 7.37], [4.02, 3.01, 9.12], [1.85, 8.54, 8.9], [4.97, 7.3, 8.93], [2.39, 1.37, 8.89], [3.21, 5.73, 8.66], [0.44, 0.13, 8.84], [4.9, 3.31, 10.0], [1.14, 3.31, 9.69], [2.48, 8.92, 9.92], [3.78, 8.97, 9.92], [0.69, 6.37, 10.92], [3.18, 0.58, 10.93], [2.49, 4.88, 10.91], [0.0, 10.66, 10.9], [4.51, 3.66, 11.17], [1.87, 9.27, 11.01], [0.02, 6.6, 12.0], [3.74, 6.59, 11.97], [2.52, 0.84, 12.0], [1.24, 0.86, 11.96], [1.86, 3.96, 13.02], [4.36, 9.74, 13.02], [2.5, 8.3, 13.06], [5.01, 2.52, 13.06], [0.65, 6.87, 13.09], [3.15, 1.09, 13.09], [2.5, 4.24, 14.11], [3.79, 4.24, 14.11], [5.01, 10.02, 14.11], [1.29, 10.02, 14.11], [3.15, 7.39, 15.12], [0.65, 1.61, 15.12], [5.01, 5.96, 15.16], [2.5, 0.18, 15.16], [1.86, 4.52, 15.19], [4.36, 10.3, 15.19], [2.5, 7.67, 16.21], [1.21, 7.67, 16.21], [5.01, 1.89, 16.21], [3.72, 1.89, 16.21], [4.36, 5.04, 17.22], [1.86, 10.82, 17.22], [5.01, 9.39, 17.26], [2.5, 3.61, 17.26], [3.15, 7.95, 17.29], [0.65, 2.17, 17.29], [5.01, 5.32, 18.3], [1.29, 5.32, 18.3], [2.5, 11.1, 18.3], [3.79, 11.1, 18.3], [0.65, 8.48, 19.32], [3.15, 2.7, 19.32], [2.5, 7.04, 19.35], [5.01, 1.26, 19.35], [4.36, 5.6, 19.39], [1.86, 11.38, 19.39], [0.03, 8.63, 20.45], [3.75, 8.64, 20.47], [2.49, 2.91, 20.42], [1.21, 2.97, 20.37], [1.99, 5.91, 21.36], [4.49, 0.13, 21.38], [2.51, 10.4, 21.39], [4.91, 4.65, 21.36], [0.7, 8.77, 21.54], [3.14, 3.07, 21.52], [2.44, 6.17, 22.52], [3.71, 6.22, 22.75], [0.08, 0.5, 22.48], [1.37, 0.5, 22.5], [3.11, 9.31, 23.36], [0.62, 3.52, 23.15], [4.98, 7.97, 23.73], [2.58, 2.08, 23.65], [1.62, 6.36, 23.5], [4.43, 0.85, 23.5], [2.58, 9.05, 24.47], [1.45, 9.54, 24.87], [0.24, 3.51, 24.34], [4.04, 3.73, 24.76], [2.13, 5.64, 25.64], [3.16, 8.24, 25.31], [1.12, 3.22, 25.27], [0.24, 9.26, 43.51], [1.47, 10.59, 44.3], [2.38, 3.43, 43.62], [3.36, 5.05, 44.17], [3.54, 1.71, 43.54], [1.1, 1.75, 43.41], [3.67, 7.85, 43.25], [1.12, 7.43, 43.4], [0.62, 4.15, 42.99], [4.68, 6.0, 42.96], [4.0, 10.55, 42.63], [2.28, 0.18, 42.86], [4.82, 2.25, 41.94], [3.08, 3.53, 41.79], [2.34, 7.81, 41.66], [1.35, 9.67, 41.83], [1.03, 6.18, 41.2], [3.54, 6.11, 41.2], [1.05, 0.64, 41.12], [3.54, 0.81, 40.94], [4.06, 8.61, 40.66], [4.71, 10.59, 40.63], [0.46, 3.43, 40.34], [2.2, 4.62, 40.29], [4.8, 6.92, 39.59], [1.6, 8.03, 39.6], [2.22, 0.97, 39.28], [2.86, 2.91, 39.18], [3.48, 10.73, 38.97], [0.99, 10.7, 38.86], [3.49, 5.34, 38.77], [0.97, 5.31, 38.66], [0.34, 1.57, 38.42], [4.72, 3.54, 38.36], [4.12, 8.06, 38.05], [2.27, 9.16, 38.03], [4.72, 11.42, 37.29], [2.87, 0.96, 37.27], [2.26, 5.49, 36.97], [1.64, 7.45, 36.91], [1.0, 3.72, 36.67], [3.49, 3.69, 36.56], [1.0, 9.88, 36.47], [3.51, 9.85, 36.36], [4.14, 6.11, 36.12], [4.77, 8.07, 36.06], [0.36, 1.04, 35.76], [2.22, 2.15, 35.74], [4.77, 4.4, 35.0], [1.61, 5.5, 34.98], [2.22, 10.02, 34.67], [2.84, 0.43, 34.61], [3.48, 8.25, 34.38], [0.99, 8.22, 34.27], [3.49, 2.86, 34.18], [0.97, 2.83, 34.07], [0.34, 10.65, 33.83], [4.72, 1.06, 33.77], [4.12, 5.58, 33.46], [2.27, 6.68, 33.45], [4.72, 8.93, 32.7], [2.87, 10.04, 32.68], [2.26, 3.0, 32.38], [1.64, 4.97, 32.32], [1.0, 1.23, 32.08], [3.49, 1.2, 31.98], [1.0, 7.4, 31.88], [3.52, 7.36, 31.77], [4.11, 3.63, 31.54], [4.77, 5.58, 31.48], [0.38, 10.04, 31.13], [2.19, 11.19, 31.16], [4.77, 1.94, 30.41], [1.52, 3.1, 30.42], [2.27, 7.53, 30.09], [2.9, 9.48, 30.07], [3.46, 5.76, 29.8], [0.96, 5.88, 29.68], [3.45, 0.42, 29.55], [0.95, 0.35, 29.56], [0.6, 8.36, 28.8], [4.67, 10.25, 29.08], [3.91, 3.01, 28.9], [2.2, 4.23, 28.86], [4.75, 6.43, 28.01], [2.96, 7.52, 28.05], [2.28, 0.55, 27.82], [1.31, 2.39, 27.86], [0.85, 10.67, 27.38], [3.3, 10.25, 27.52], [0.92, 4.84, 27.4], [3.48, 4.88, 27.22], [3.53, 1.51, 26.55], [4.64, 3.1, 26.96], [0.6, 7.27, 26.34], [1.8, 8.9, 27.01]], "largest_force_eV_per_A": 0.023}, "notes_on_the_results": {"warnings": ["CaCO₃'s bare levels, and so the dipole, are those of its partly filled plane, and may be far from a real surface's. So may the line-up, where the crystals hardly bond.", "The joined cell has rearranged, moving an atom of O in CaCO₃ by 1.9 Å, and another search could end elsewhere.", "Alone, the slab of CaCO₃ has rearranged, moving an atom of O by 2.2 Å, much as in the joined cell. Its bare levels are that slab's, and the work is measured against it."]}, "run_times": ["structure search with the learned potential PET-MAD and D3 (186 atoms): 854 s on 16 vCPUs (AMD EPYC).", "r²SCAN+rVV10 potentials and edges of a bulk crystal in our DFT code, 2 runs (10 to 24 atoms): 12 s each on 16 vCPUs (Intel Xeon).", "HSE06 band edges of a bulk crystal in our DFT code (10 atoms): 6 s on 16 vCPUs (AMD EPYC).", "HSE06 band edges of a bulk crystal in our DFT code (24 atoms): 25 s on 60 vCPUs (AMD EPYC).", "r²SCAN+rVV10 relaxation of a slab in our DFT code, 3 runs (90 to 186 atoms): 103 to 460 s each on 16 vCPUs (Intel Xeon).", "r²SCAN+rVV10 single point of a slab in our DFT code, 3 runs (90 to 186 atoms): 52 to 368 s each on 16 vCPUs (Intel Xeon)."]}